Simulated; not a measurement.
{"material": "F-43m AlAs(100) on R-3 La₄Ti₃O₁₂(10-14)", "family": "junctions of semiconductors and insulators", "design": {"substrate": "La4Ti3O12", "film": "AlAs", "fit": 1}, "method": "One abrupt interface between two stoichiometric slabs in vacuum, at 0 K, with the film strained to the substrate. Indices are on the axes of each space group's standard setting. Each crystal was relaxed beforehand in r²SCAN+rVV10 in VASP. The learned potential PET-MAD ranked its faces and endings, and with D3 chose the arrangement, and but for magnetic metals and some other magnets set the film's thinning and inner displacements and each slab's far face, which DFT holds as they are. r²SCAN+rVV10 in our DFT code (PAW, 480 eV, dipole correction) relaxed up to 6 Å on each side of the interface, and the same atoms of each slab alone, for up to three pairs of endings. The values are those of the pair with the highest work of separation less the cost of its two cuts, which is the potential's less what the bare slabs gain in DFT. Band edges are those of the unstrained bulk crystals in HSE06, plus any spin–orbit shift from r²SCAN in VASP, lined up by the atoms' potentials in each slab's middle, and followed to the interface along any field there.", "check_against_measurements": {"summary": "The valence offsets were compared with published measurements on 103 pairs, whatever face was measured, and the conduction offsets on 40, many of them derived from measured gaps. They were 0.91 and 0.93 eV off (root mean square). Half of the valence offsets were within 0.38 eV, but 19 missed by over 1 eV, and the worst by 3.9 eV. Sorted afterwards, those with a face that is said to be made neutral by a partly filled plane, or with a warning of a field, did no better than predicting no change, and those with a gap of over 6 eV were about 1.2 eV off. The work and the dipole are unchecked. About a fifth of the library was added after this comparison: most of its magnets, ordered alloys and semimetals, every crystal of over 24 atoms, and those with Pr, Nd or a noble gas.", "properties": {"valence offset": {"bar": "missed, with a mean error in a change of 0.92 eV, against a bar of 0.35 and 1.76 for predicting no change", "least_change_taken_as_resolved": "0.95 eV"}, "conduction offset": {"bar": "missed, with a mean error in a change of 0.70 eV, against a bar of 0.35 and 1.42 for predicting no change", "least_change_taken_as_resolved": "0.95 eV"}}}, "known_limit": "Our DFT code often warns that a k-mesh, which is shifted off Γ, lacks the crystal's symmetry. For 107 bulk crystals with that warning, the HSE06 gaps were within 0.1 eV of VASP's. Its effect on the slabs is untested.", "warnings": ["Nothing tests how far the two crystals would react in time, or whether this interface could be grown. Other faces, endings or oxygen contents can give very different values."], "caution": "Some of these results are doubtful; see the notes after them.", "substrate": {"formula": "La4Ti3O12", "space_group": "R-3", "lattice_lengths_A": [5.55, 5.55, 26.082], "face": "(10-14)", "cells_in_the_ending": 1, "outer_planes_before_relaxing": "LaO, O at 0.6 Å, TiO at 1.0 Å, LaO at 1.5 Å (the cut goes through a plane of La₂O₃, and leaves it partly filled, with LaO)", "on_the_relaxed_bare_face": "each element's outermost atom lies at a depth of 0.0 Å for O, 0.5 Å for La and 1.2 Å for Ti", "hse06_gap_eV": 4.5, "r2scan_rvv10_gap_without_spin_orbit_coupling_eV": 3.38, "spin_orbit_coupling_included": true, "bare_ionisation_energy_eV": 5.94, "bare_electron_affinity_eV": 1.44}, "film": {"formula": "AlAs", "space_group": "F-43m", "lattice_lengths_A": [5.667, 5.667, 5.667], "face": "(100)", "cells_in_the_ending": 2, "outer_planes_before_relaxing": "Al, As₂ at 1.4 Å, Al₂ at 2.8 Å", "on_the_relaxed_bare_face": "each element's outermost atom lies at a depth of 0.0 Å for As and 0.0 Å for Al", "note": "The lattice lengths are the unstrained crystal's, and the bare levels the strained film's.", "hse06_gap_eV": 1.98, "r2scan_rvv10_gap_without_spin_orbit_coupling_eV": 1.76, "spin_orbit_coupling_included": true, "bare_ionisation_energy_eV": 5.45, "bare_electron_affinity_eV": 3.47}, "fit": "4 cells of AlAs(100) on 1 of La₄Ti₃O₁₂(10-14), with [010] along [1-210], in 59.9 Å² and 151 atoms; the film is strained by −2.1% and −4.7% in the plane and +3.3% along its normal", "values": {"valence_offset_eV": 3.33, "conduction_offset_eV": 0.81, "work_of_separation_J_per_m2": 1.66, "shortest_distance_across_A": 1.74, "interface_dipole_eV": 2.84, "alignment": "staggered (type II), with the lower conduction edge in La₄Ti₃O₁₂ and the higher valence edge in AlAs"}, "standard_errors": {}, "definitions": {"valence_offset_eV": "The film's valence edge less the substrate's.", "conduction_offset_eV": "The film's conduction edge less the substrate's.", "work_of_separation_J_per_m2": "The energy to part the interface into two relaxed slabs, with the film still strained.", "shortest_distance_across_A": "The shortest distance between an atom of the substrate and one of the film.", "interface_dipole_eV": "How far joining raises the film's levels against the substrate's, from where a common vacuum level puts them."}, "search": ["the learned potential PET-MAD, with D3's dispersion, relaxed 64 placings of 4 pairs of endings, and has a work of separation of 1.75 J/m² for this one", "La₄Ti₃O₁₂ ends, before relaxing and in one cell of its face, in LaO, O at 0.6 Å, TiO at 1.0 Å, LaO at 1.5 Å (the cut goes through a plane of La₂O₃, and leaves it partly filled, with LaO)", "AlAs(100) is made neutral by a partly filled outer plane, and ends, before relaxing and in 2 cells of its face, in Al, As₂ at 1.4 Å, Al₂ at 2.8 Å"], "other_endings": ["in the same DFT with La₄Ti₃O₁₂ ending in O, LaO at 0.5 Å, TiO at 1.2 Å, LaO at 1.7 Å (the cut goes through a plane of La₂O₂, and leaves it partly filled, with LaO), which ranks 0.23 J/m² behind: valence offset +3.26 eV, conduction offset +0.74 eV, dipole +1.84 eV and work of separation 1.38 J/m², with a bare ionisation energy of 6.87 eV for La₄Ti₃O₁₂ and Al–O nearest across (its joined cell's furthest atom, of Al, moved 1.12 Å; less sure, for a rearranged bare slab)", "in the same DFT with AlAs ending in As, Al₂ at 1.4 Å, As₂ at 2.8 Å, which ranks 0.31 J/m² behind: valence offset +3.33 eV, conduction offset +0.81 eV, dipole +4.01 eV and work of separation 1.64 J/m², with a bare ionisation energy of 6.61 eV for AlAs and Al–O nearest across (its joined cell's furthest atom, of Al, moved 2.80 Å; less sure, for a field in a slab, states deep in a bare slab's gap and a rearranged joined cell)"], "bonding": "shortest distance across 1.74 Å (Al–O, the film's atom first); contacts within 1.17 times their covalent radii and 0.7 Å of both atoms' shortest: Al–O 5.0 per nm² at 1.74–1.85 Å, As–Ti 1.7 per nm² at 2.79 Å, As–La 5.0 per nm² at 2.89–3.27 Å", "structure": {"cell_A": [[5.55, 0.0, 0.0], [0.0, 10.8, 0.0], [0.0, 0.0, 53.76]], "symbols": "La O O Ti O O La O O Ti O O La O O Ti O La O O La O Ti O O La O O Ti O O La O O Ti O La O O La O Ti O O La O O Ti O O La O O Ti O La O O La O Ti O O La O O Ti O O La O O Ti O La O O La O Ti O O La O O Ti O O La O O Ti O O La Al As As Al Al As As Al Al As As Al Al As As Al Al As As Al Al As As Al Al As As Al Al As As Al Al As As Al Al As As Al Al As As Al Al As As Al Al As As Al Al As As Al", "substrate_atoms": 95, "positions_from_the_learned_potential_A": [[5.2, 3.06, 7.72], [5.12, 5.25, 7.23], [4.41, 0.73, 8.25], [5.39, 6.6, 8.41], [1.58, 10.66, 8.55], [5.28, 8.52, 8.37], [2.61, 8.47, 9.08], [1.39, 6.42, 9.28], [1.19, 3.18, 9.25], [5.47, 10.43, 9.25], [4.17, 6.46, 9.72], [4.1, 3.35, 9.67], [2.75, 1.23, 10.1], [0.04, 1.12, 10.55], [3.86, 9.8, 10.49], [0.08, 3.11, 10.83], [1.11, 9.56, 10.93], [2.77, 5.04, 11.06], [2.55, 7.53, 11.45], [0.35, 4.85, 11.46], [0.01, 7.34, 11.65], [1.74, 2.7, 11.84], [2.74, 9.2, 12.18], [4.41, 2.78, 12.34], [2.99, 0.45, 12.64], [5.54, 0.2, 12.77], [4.38, 8.87, 13.1], [4.01, 6.05, 13.14], [2.77, 2.25, 13.38], [1.54, 9.25, 13.61], [1.17, 6.42, 13.65], [5.55, 4.16, 13.96], [2.45, 4.06, 14.02], [1.23, 1.69, 14.44], [2.77, 6.06, 14.54], [4.0, 2.02, 14.88], [0.0, 7.91, 15.17], [5.18, 10.45, 15.24], [3.14, 7.69, 15.38], [2.77, 10.23, 15.45], [4.32, 5.33, 15.74], [5.55, 1.28, 16.08], [1.55, 5.66, 16.18], [0.32, 3.28, 16.6], [2.77, 3.18, 16.66], [1.6, 0.92, 16.97], [1.24, 8.9, 17.01], [0.0, 5.1, 17.24], [4.31, 1.3, 17.48], [3.95, 9.27, 17.52], [2.77, 7.01, 17.82], [5.23, 6.92, 17.89], [4.0, 4.54, 18.31], [0.0, 8.91, 18.41], [1.23, 4.87, 18.75], [2.77, 10.76, 19.04], [2.41, 2.5, 19.11], [0.37, 10.54, 19.25], [0.0, 2.28, 19.32], [1.55, 8.18, 19.61], [2.77, 4.13, 19.95], [4.32, 8.51, 20.05], [3.1, 6.13, 20.47], [0.0, 6.04, 20.53], [4.38, 3.77, 20.83], [4.01, 0.95, 20.88], [2.77, 7.95, 21.11], [1.57, 4.16, 21.38], [1.21, 1.27, 21.47], [0.03, 9.84, 21.64], [2.52, 9.78, 21.87], [1.2, 7.46, 22.16], [2.81, 0.95, 22.3], [3.99, 7.7, 22.59], [0.01, 2.88, 22.8], [5.18, 5.34, 22.98], [3.16, 2.55, 23.15], [2.79, 5.13, 23.49], [4.52, 0.4, 23.48], [5.48, 7.01, 23.71], [1.74, 0.42, 24.22], [0.23, 9.04, 24.25], [2.75, 8.84, 24.42], [1.49, 6.71, 24.73], [1.3, 3.61, 24.66], [5.51, 10.76, 24.91], [4.32, 6.96, 25.13], [4.16, 4.04, 25.37], [2.91, 1.94, 25.61], [5.48, 1.74, 25.81], [3.98, 10.38, 26.04], [0.15, 3.55, 26.11], [1.9, 8.88, 26.67], [1.46, 4.62, 27.01], [0.47, 7.12, 26.86], [3.2, 7.67, 46.43], [1.58, 6.06, 46.53], [4.83, 3.86, 46.53], [0.44, 7.66, 45.02], [3.21, 4.96, 45.01], [4.59, 6.32, 43.52], [1.83, 3.6, 43.52], [3.21, 7.66, 42.06], [0.44, 4.96, 42.06], [1.83, 6.31, 40.6], [4.6, 3.61, 40.6], [0.44, 2.26, 39.13], [3.21, 4.96, 39.13], [4.6, 6.31, 37.67], [1.83, 3.61, 37.67], [3.21, 7.66, 36.21], [0.44, 4.96, 36.21], [1.83, 6.31, 34.75], [4.6, 3.61, 34.75], [0.43, 2.23, 33.25], [3.14, 4.89, 33.29], [4.6, 6.26, 32.0], [1.83, 3.51, 31.75], [3.21, 2.13, 30.19], [0.32, 4.91, 30.45], [1.72, 6.56, 29.42], [4.62, 3.56, 28.72], [2.63, 4.8, 28.27], [3.2, 2.27, 46.43], [1.58, 0.66, 46.53], [4.83, 9.26, 46.53], [0.44, 2.26, 45.02], [3.21, 10.36, 45.01], [4.59, 0.92, 43.52], [1.83, 9.0, 43.52], [3.21, 2.26, 42.06], [0.44, 10.36, 42.06], [1.83, 0.91, 40.6], [4.6, 9.01, 40.6], [0.44, 7.66, 39.13], [3.21, 10.36, 39.13], [4.6, 0.91, 37.67], [1.83, 9.01, 37.67], [3.21, 2.26, 36.21], [0.44, 10.36, 36.21], [1.83, 0.91, 34.75], [4.6, 9.01, 34.75], [0.48, 7.7, 33.3], [3.25, 10.41, 33.27], [4.64, 0.9, 31.73], [1.78, 9.15, 31.86], [3.33, 7.77, 30.65], [0.47, 10.41, 30.16], [1.79, 0.98, 28.57], [4.65, 8.82, 28.97], [3.05, 9.89, 27.55]], "relaxed_positions_A": [[5.2, 3.06, 7.72], [5.12, 5.25, 7.23], [4.41, 0.73, 8.25], [5.39, 6.6, 8.41], [1.58, 10.66, 8.55], [5.28, 8.52, 8.37], [2.61, 8.47, 9.08], [1.39, 6.42, 9.28], [1.19, 3.18, 9.25], [5.47, 10.43, 9.25], [4.17, 6.46, 9.72], [4.1, 3.35, 9.67], [2.75, 1.23, 10.1], [0.04, 1.12, 10.55], [3.86, 9.8, 10.49], [0.08, 3.11, 10.83], [1.11, 9.56, 10.93], [2.77, 5.04, 11.06], [2.55, 7.53, 11.45], [0.35, 4.85, 11.46], [0.01, 7.34, 11.65], [1.74, 2.7, 11.84], [2.74, 9.2, 12.18], [4.41, 2.78, 12.34], [2.99, 0.45, 12.64], [5.54, 0.2, 12.77], [4.38, 8.87, 13.1], [4.01, 6.05, 13.14], [2.77, 2.25, 13.38], [1.54, 9.25, 13.61], [1.17, 6.42, 13.65], [5.55, 4.16, 13.96], [2.45, 4.06, 14.02], [1.23, 1.69, 14.44], [2.77, 6.06, 14.54], [4.0, 2.02, 14.88], [0.0, 7.91, 15.17], [5.18, 10.45, 15.24], [3.14, 7.69, 15.38], [2.77, 10.23, 15.45], [4.32, 5.33, 15.74], [5.55, 1.28, 16.08], [1.55, 5.66, 16.18], [0.32, 3.28, 16.6], [2.77, 3.18, 16.66], [1.6, 0.92, 16.97], [1.24, 8.9, 17.01], [0.0, 5.1, 17.24], [4.31, 1.3, 17.48], [3.95, 9.27, 17.52], [2.77, 7.01, 17.82], [5.23, 6.92, 17.89], [4.0, 4.54, 18.31], [0.0, 8.91, 18.41], [1.23, 4.87, 18.75], [2.77, 10.76, 19.04], [2.41, 2.5, 19.11], [0.37, 10.54, 19.25], [0.0, 2.28, 19.32], [1.55, 8.18, 19.61], [2.77, 4.13, 19.95], [4.32, 8.51, 20.05], [3.1, 6.13, 20.47], [0.0, 6.04, 20.53], [4.38, 3.77, 20.83], [4.01, 0.95, 20.88], [2.77, 7.95, 21.11], [1.57, 4.16, 21.36], [1.2, 1.28, 21.46], [0.02, 9.82, 21.67], [2.5, 9.78, 21.82], [1.22, 7.43, 22.15], [2.8, 0.96, 22.29], [4.0, 7.72, 22.57], [0.01, 2.87, 22.84], [5.18, 5.34, 22.98], [3.17, 2.56, 23.14], [2.79, 5.13, 23.53], [4.49, 0.37, 23.48], [5.48, 7.01, 23.73], [1.72, 0.44, 24.18], [0.24, 9.04, 24.19], [2.75, 8.85, 24.42], [1.49, 6.72, 24.73], [1.32, 3.6, 24.67], [5.51, 10.74, 24.92], [4.3, 6.97, 25.12], [4.17, 4.03, 25.36], [2.92, 1.93, 25.62], [5.46, 1.73, 25.77], [4.0, 10.35, 26.04], [0.14, 3.54, 26.15], [1.83, 8.97, 26.63], [1.46, 4.62, 27.0], [0.45, 7.16, 26.89], [3.2, 7.69, 46.46], [1.58, 6.08, 46.56], [4.83, 3.88, 46.56], [0.43, 7.68, 45.05], [3.21, 4.99, 45.03], [4.59, 6.34, 43.54], [1.83, 3.62, 43.55], [3.21, 7.68, 42.09], [0.44, 4.98, 42.09], [1.82, 6.33, 40.62], [4.6, 3.63, 40.62], [0.44, 2.28, 39.16], [3.21, 4.98, 39.16], [4.6, 6.33, 37.7], [1.82, 3.63, 37.7], [3.21, 7.68, 36.24], [0.44, 4.98, 36.24], [1.82, 6.33, 34.77], [4.6, 3.63, 34.77], [0.43, 2.26, 33.28], [3.14, 4.91, 33.32], [4.61, 6.29, 32.01], [1.83, 3.53, 31.77], [3.19, 2.15, 30.22], [0.32, 4.93, 30.48], [1.73, 6.59, 29.43], [4.62, 3.59, 28.72], [2.63, 4.81, 28.27], [3.2, 2.29, 46.46], [1.58, 0.68, 46.56], [4.83, 9.28, 46.56], [0.43, 2.28, 45.05], [3.21, 10.39, 45.03], [4.59, 0.94, 43.54], [1.83, 9.02, 43.55], [3.21, 2.28, 42.09], [0.44, 10.38, 42.09], [1.82, 0.93, 40.62], [4.6, 9.03, 40.62], [0.44, 7.68, 39.16], [3.21, 10.38, 39.16], [4.6, 0.93, 37.7], [1.82, 9.03, 37.7], [3.21, 2.28, 36.24], [0.44, 10.38, 36.24], [1.82, 0.93, 34.77], [4.6, 9.03, 34.77], [0.48, 7.72, 33.33], [3.24, 10.44, 33.3], [4.63, 0.93, 31.74], [1.77, 9.18, 31.87], [3.33, 7.8, 30.68], [0.48, 10.45, 30.17], [1.79, 1.03, 28.56], [4.63, 8.86, 28.98], [3.03, 9.92, 27.56]], "largest_force_eV_per_A": 0.045}, "notes_on_the_results": {"warnings": ["La₄Ti₃O₁₂'s bare levels, and so the dipole, are those of its partly filled plane, and may be far from a real surface's. So may the line-up, where the crystals hardly bond.", "AlAs's bare levels, and so the dipole, are those of its partly filled plane, and may be far from a real surface's. So may the line-up, where the crystals hardly bond.", "The joined cell has rearranged, moving an atom of O in La₄Ti₃O₁₂ by 1.7 Å, and another search could end elsewhere.", "The crystals have begun to react or mix, and the values include that. These atoms have lost at least half of their shortest bonds to their own crystal, and are bonded to the other: 1 O of La₄Ti₃O₁₂ (from Ti to Al).", "Alone, the slab of AlAs has rearranged, moving an atom of Al by 1.4 Å. Its bare levels are that slab's, and the work is measured against it."]}, "run_times": ["structure search with the learned potential PET-MAD and D3 (151 atoms): 883 s on 16 vCPUs (AMD EPYC).", "r²SCAN+rVV10 potentials and edges of a bulk crystal in our DFT code, 2 runs (2 to 19 atoms): 4 to 8 s each on 16 vCPUs (AMD EPYC).", "HSE06 band edges of a bulk crystal in our DFT code (19 atoms): 15 s on 60 vCPUs (AMD EPYC).", "HSE06 band edges of a bulk crystal in our DFT code (2 atoms): 6 s on 16 vCPUs (AMD EPYC).", "r²SCAN+rVV10 relaxation of a slab in our DFT code, 7 runs (56 to 151 atoms): 71 to 1,033 s each on 16 vCPUs (AMD EPYC, Intel Xeon).", "r²SCAN+rVV10 single point of a slab in our DFT code, 7 runs (56 to 151 atoms): 39 to 211 s each on 16 vCPUs (AMD EPYC, Intel Xeon)."]}